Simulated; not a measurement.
{"reaction": "Ti(N(CH3)2)4 + SiCl4 → Ti(N(CH3)2)3Cl + SiCl3N(CH3)2", "what": "Exchange of ligands in the gas: N(CH3)2 on Ti changes places with Cl on the Si of SiCl4.", "about": "One reaction of two uncharged molecules in the gas. The first is a precursor for atomic layer or chemical vapour deposition, a fragment of one or the product of its earlier exchanges, and the other a co-reactant, etchant, by-product or radical that it may meet. Such reactions run where doses overlap, and are only analogues of those on a surface. The reaction was listed by rule, so the same pair may react faster in another way, and its molecules may never have been made. Each is taken as a monomer, though some, such as BH3 and many of Al's, dimerise. Formulas show which atoms are joined, and no multiple bonds.", "method": {"program": "PySCF 2.15.1, in Gaussian basis sets with density fitting. Elements beyond Kr have scalar-relativistic core potentials, and lighter ones no relativity.", "search": "The learned potential OrbMol-v2 searched each molecule's shapes, conformers and spins. It sought the path from random guesses with the bonds half made, and by drawing the free molecules together, and followed each saddle down on both sides. Isomers of one complex are taken to interconvert freely.", "structures": "The lowest few forms of each molecule and the lowest path's saddles were relaxed in ωB97X-D3(BJ), in def2-TZVP with def2-SVP on C and H. So were that path's intermediates, and the reactants' complex and the deepest one where the potential binds them by over 34 kJ/mol, in one whole spin. That functional also gave the harmonic vibrations (by finite differences), the dipoles, the Mayer bond orders and the Hirshfeld charges, whose free atoms are spherical, spin-restricted Hartree–Fock ones.", "energies": "Single points on those structures in def2-TZVPD, with no counterpoise correction. ωB97M-V is the main method, and each molecule has the spin that is lowest in it. Open shells are unrestricted, and so is a singlet saddle, pair's complex or molecule with a partly filled d shell, where ωB97X-D3(BJ) finds that lower. Those states were tested for stability only in that functional, from which the others start. The d⁰ molecules of Cr, Ru and Os were tested too, unless a doubt says otherwise, but are taken as open shells only where all four functionals prefer that by 8 kJ/mol or more, since exact exchange favours it. Other singlet molecules are restricted and untested. r²SCAN has no exact exchange, and usually puts barriers too low. Spin–orbit coupling is left out, but for the levels of free O, OH and halogen atoms, which are from separate first-order PBE0 runs in our DFT code.", "thermal_terms": "Ideal gases at 1 bar, of rigid rotors with unscaled harmonic vibrations, each in one conformer. The entropy of modes under about 100 cm⁻¹ is damped by Grimme's formula. All the methods share these terms.", "rates": "Transition-state theory from the free reactants over each saddle, with Eckart's tunnelling. That is in series with their meeting, as hard spheres 5 Å across, and with the products' parting, by detailed balance with such a meeting (or for a single product, with its falling apart at kT/h). They're forward rates, in the limit of high pressure, with any complex in a steady state. An error of 10 kJ/mol changes one eightfold at 300 °C. The shared entropies' error can be tenfold too, and isn't in the spread."}, "known_errors": ["Against measurements on small molecules, ωB97M-V missed three of our five marks. Its reaction enthalpies are off by 7 kJ/mol on average (8%) in 27 cases with no transition metal, which passed, and by 20 (24%) in 14 with one, which missed. Its 16 rates of abstraction are off threefold on average, which passed. Its 12 other rates are off twentyfold, and their changes between like cases by 106%, which missed. The worst are its only two of transition metals: Ti(NMe2)4 with NH3 is ten million times too slow, for no known reason, and Fe(CO)4 with H2, which changes spin, 20,000 times too fast. Its 20 activation energies are off by 7 kJ/mol (42%), which missed. In that order CCSD(T), which lacks that Ti case, is off by 6%, 16%, elevenfold, eightfold and 21%. Four more cases have no calculated rate. Nearly all the rates are of silanes and germanes, and none is of Mo, W, Ru, Rh or Ir, nor of an exchange between centres, a silylation, an addition to an oxo or a transfer of O.", "In 47 random cases with a rate, most of them small, a separate search from other random starts gave one over ten times higher in 1 (2%), by 300,000 times, and over ten times lower in 2.", "DFT refines only the potential's lowest saddle for a stage, unless that fails. "], "molecules": {"Ti(N(CH3)2)4": {"spin": "singlet", "reacting_bonds": ["Ti–N 1.90 Å, order 0.96"], "dipole_D": 0.0, "symmetry_number": 2}, "SiCl4": {"spin": "singlet", "reacting_bonds": ["Si–Cl 2.02 Å, order 1.25"], "charges_e": ["Si +0.34"], "dipole_D": 0.01, "symmetry_number": 12}, "Ti(N(CH3)2)3Cl": {"spin": "singlet", "reacting_bonds": ["Ti–Cl 2.28 Å, order 0.99"], "dipole_D": 3.66, "symmetry_number": 3}, "SiCl3N(CH3)2": {"spin": "singlet", "reacting_bonds": ["Si–N 1.68 Å, order 1.27"], "charges_e": ["Si +0.38"], "dipole_D": 2.63, "symmetry_number": 1}}, "reaction_enthalpy_at_298_K_kJ_mol": {"ωB97M-V": -99.3, "PW6B95-D3(BJ)": -100.3, "PBE0-D3(BJ)": -97.8, "r²SCAN-D4": -98.8, "range": "2.5 kJ/mol, 3% of their mean size", "signs": "agree"}, "of_which_zero_point_kJ_mol": 5.9, "reaction_entropy_at_298_K_J_mol_K": 19.0, "ωB97M-V_reaction_free_energy_at_1_bar_kJ_mol": {"100 °C": -106.5, "200 °C": -108.7, "300 °C": -110.8, "400 °C": -112.9}, "paths": [{"whole_spin": "singlet", "tries": 296, "path": "The lowest that one search found. A lower one may exist.", "another_search": "Those tries were in two searches, and the other's path is 1.5 powers of ten slower at 300 °C in ωB97M-V.", "stages": [{"saddle_between": "the reactants' complex and the products' complex, by descents on the potential, whose saddle is like this one", "imaginary_mode_cm-1": "47i", "enthalpy_over_the_free_reactants_at_298_K_kJ_mol": {"ωB97M-V": -9.2, "PW6B95-D3(BJ)": -22.6, "PBE0-D3(BJ)": -4.6, "r²SCAN-D4": 0.9, "range": "23.5 kJ/mol, 252% of their mean size", "signs": "too near zero to tell"}, "of_which_zero_point_kJ_mol": 18.3, "entropy_at_298_K_J_mol_K": -239.9, "parting": ["Ti–N 2.29 Å, order 0.35", "Si–Cl 2.30 Å, order 0.70"], "forming": ["Ti–Cl 2.55 Å, order 0.49", "Si–N 1.84 Å, order 0.90"], "other_bonds_between_the_two": ["Ti–Cl 3.12 Å, order 0.16"], "charge_on_the_first_reactants_atoms_e": 0.1, "structure_Å": "Ti 0.00 0.00 0.00; C 2.97 0.07 0.34; H 3.65 -0.58 -0.24; H 2.82 1.00 -0.22; H 3.49 0.32 1.29; N 1.70 -0.58 0.61; C 1.91 -1.80 1.38; H 0.95 -2.26 1.63; H 2.50 -2.54 0.81; H 2.45 -1.59 2.32; C 0.17 0.96 -3.02; H 0.41 0.79 -4.08; H 0.84 1.75 -2.64; H -0.86 1.32 -2.95; N 0.36 -0.28 -2.24; C 1.76 -0.71 -2.47; H 1.96 -0.85 -3.54; H 1.97 -1.64 -1.93; H 2.43 0.08 -2.09; C 1.04 2.51 1.27; H 1.70 1.79 1.77; H 0.42 3.00 2.04; H 1.68 3.29 0.81; N 0.22 1.86 0.27; C -0.69 2.82 -0.34; H -1.31 3.32 0.43; H -1.38 2.33 -1.04; H -0.14 3.60 -0.89; C -2.07 -1.64 1.54; H -2.31 -2.05 0.55; H -1.80 -2.48 2.20; H -2.99 -1.17 1.94; N -0.99 -0.68 1.46; C -0.69 -0.14 2.78; H -1.54 0.43 3.19; H 0.19 0.52 2.75; H -0.47 -0.96 3.49; Cl -2.75 -2.30 -3.27; Si -0.91 -1.56 -2.62; Cl -0.31 -2.89 -1.14; Cl -2.18 -0.16 -1.31; Cl -0.01 -2.15 -4.43"}], "lowest_complexes_found": [{"what": "an intermediate with both the old and the new bonds, off the path that was found", "enthalpy_over_the_free_reactants_at_298_K_kJ_mol": {"ωB97M-V": -36.7, "PW6B95-D3(BJ)": -43.4, "PBE0-D3(BJ)": -34.6, "r²SCAN-D4": -26.9, "range": "16.5 kJ/mol, 47% of their mean size", "signs": "agree"}, "entropy_at_298_K_J_mol_K": -216.4, "parting": ["Ti–N 2.21 Å, order 0.40", "Si–Cl 2.39 Å, order 0.63"], "forming": ["Ti–Cl 2.50 Å, order 0.61", "Si–N 1.82 Å, order 0.88"], "charge_on_the_first_reactants_atoms_e": 0.2}, {"what": "the reactants' complex", "enthalpy_over_the_free_reactants_at_298_K_kJ_mol": {"ωB97M-V": -11.7, "PW6B95-D3(BJ)": -26.7, "PBE0-D3(BJ)": -8.4, "r²SCAN-D4": -0.6, "range": "26.1 kJ/mol, 220% of their mean size", "signs": "too near zero to tell"}, "entropy_at_298_K_J_mol_K": -226.1, "parting": ["Ti–N 2.22 Å, order 0.41", "Si–Cl 2.12 Å, order 0.96"], "forming": ["Ti–Cl 2.84 Å, order 0.28", "Si–N 1.89 Å, order 0.84"], "other_bonds_between_the_two": ["Ti–Cl 2.84 Å, order 0.27"], "charge_on_the_first_reactants_atoms_e": 0.09}]}], "rates": {"°C": [100, 200, 300, 400], "log10_rate_constant_cm3_per_molecule_and_s": {"ωB97M-V": [-17.6, -17.5, -17.4, -17.4], "PW6B95-D3(BJ)": [-15.7, -16.0, -16.2, -16.3], "PBE0-D3(BJ)": [-18.2, -18.0, -17.9, -17.7], "r²SCAN-D4": [-19.0, -18.6, -18.4, -18.1], "range": [3.3, 2.6, 2.2, 1.8]}, "ωB97M-V_log10_chance_per_collision": [-7.9, -7.9, -7.9, -7.8], "ωB97M-V_limited_at_300_°C_by": "a saddle", "ωB97M-V_tunnelling_factor_at_the_highest_saddle": [1.0, 1.0, 1.0, 1.0]}, "doubts": ["Some of these results are doubtful; see the notes after them."], "notes_on_the_results": {"doubts": ["Only one of the two searches found the lowest saddle, and it found no other near it. So this pair's saddles are easily missed, and a far lower one may exist.", "Its highest saddle lies below the free reactants in electronic energy, where transition-state theory overstates the rate. No barrier was sought on the way into the complex before it."]}, "run_times": ["search over shapes, conformers and spins, with the learned potential OrbMol-v2, 2 runs (29 to 37 atoms): 112 to 115 s each on 16 vCPUs (AMD EPYC, Intel Xeon).", "ωB97X-D3(BJ) relaxations and vibrations, and single points in four functionals, in PySCF, 2 runs (29 to 37 atoms): 2,543 to 5,897 s each on 16 vCPUs (AMD EPYC, Intel Xeon).", "search over shapes, conformers and spins, with the learned potential OrbMol-v2, 2 runs (5 to 13 atoms): 10 to 25 s each on 4 vCPUs (AMD EPYC, Intel Xeon).", "ωB97X-D3(BJ) relaxations and vibrations, and single points in four functionals, in PySCF, 2 runs (5 to 13 atoms): 105 to 510 s each on 8 vCPUs (AMD EPYC).", "search for a reaction's path, with the learned potential OrbMol-v2, 2 runs (42 atoms): 3,327 to 5,856 s each on 16 vCPUs (AMD EPYC).", "ωB97X-D3(BJ) saddle search and vibrations, and single points in four functionals, in PySCF, 2 runs (42 atoms): 16,015 to 21,594 s each on 32 vCPUs (AMD EPYC).", "a saddle search in PySCF, with no result as it passed its time limit: 60,004 s on 32 vCPUs (AMD EPYC).", "ωB97X-D3(BJ) saddle search and vibrations, and single points in four functionals, in PySCF (42 atoms): 29,830 s on 60 vCPUs (Intel Xeon).", "ωB97X-D3(BJ) relaxation of a complex, its vibrations, and single points in four functionals, in PySCF, 3 runs (42 atoms): 19,927 to 27,106 s each on 32 vCPUs (AMD EPYC, Intel Xeon)."]}